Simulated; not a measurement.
{"material": "amorphous Ge₁₅Si₁₂Ga₅Te₆₈", "family": "chalcogenide glasses", "design": {"Ge": 15, "As": 0, "Sb": 0, "Si": 12, "Ga": 5, "chalcogens": {"Te": 100}}, "nominal_atomic_percent": {"Ge": 15, "Si": 12, "Ga": 5, "Te": 68.0}, "method": "One small cell of this glass, which a learned potential quenched from the melt. r²SCAN-D3 in the DFT code relaxed the atoms without spin, in a cell whose volume the potential had set, and HSE06 was run on the result. A gap lies between a cell's highest filled and lowest empty levels at Γ. The gap without tail states leaves about four orbitals per hundred atoms out of each band. The formation energy is from the elements' crystals, with no correction. The quench is many orders of magnitude faster than any real melt's, and the glass has no hydrogen or pores, so a deposited film may be denser or lighter. This composition may crystallise or unmix when it is really melted. In tests r²SCAN-D3 lowered the potential's resting cells by 20 to 75 meV/atom, so the potential's structures are approximate.", "check_against_measurements": "None of these values has been checked against measurements.", "atoms_in_the_cell": {"Ga": 4, "Ge": 12, "Si": 10, "Te": 55}, "shows_crystalline_order": false, "formation_energy_ev_per_atom": 0.036, "r2scan_gap_ev": 0.243, "r2scan_gap_without_tail_states_ev": 0.681, "hse06_gap_ev": 0.355, "hse06_gap_without_tail_states_ev": 0.94, "relaxation": {"converged": true, "steps": 12, "energy_change_ev": -1.926, "largest_force_left_ev_per_angstrom": 0.059}, "structure_from_the_learned_potential": {"cubic_cell_side_angstrom": 14.185, "positions_angstrom": {"Ga": [[5.239, 9.141, 5.31], [10.241, 3.171, 10.212], [10.197, 8.618, 6.637], [13.028, 4.562, 8.721]], "Ge": [[0.808, 11.546, 8.915], [7.764, 9.781, 0.105], [5.658, 11.886, 11.848], [0.035, 1.207, 2.751], [4.563, 6.995, 12.334], [9.049, 2.456, 6.656], [7.385, 0.71, 9.623], [1.141, 11.013, 12.855], [3.735, 10.106, 3.557], [0.398, 5.128, 3.728], [12.211, 1.914, 1.392], [3.709, 0.442, 1.522]], "Si": [[2.301, 4.445, 6.944], [9.179, 1.147, 2.887], [3.76, 9.345, 1.209], [8.445, 9.7, 3.509], [11.798, 3.787, 11.912], [1.476, 2.837, 3.809], [7.141, 10.154, 8.556], [1.635, 12.398, 5.064], [9.428, 11.126, 11.526], [6.649, 3.773, 12.73]], "Te": [[8.18, 7.905, 8.174], [3.803, 12.832, 3.769], [8.36, 2.091, 11.858], [0.236, 5.875, 6.855], [12.962, 11.107, 14.06], [8.005, 12.484, 13.127], [5.358, 9.749, 10.282], [8.909, 11.865, 9.159], [13.516, 1.942, 8.872], [1.071, 12.968, 11.102], [1.342, 9.926, 4.64], [4.332, 5.3, 5.63], [9.112, 8.732, 12.006], [13.578, 5.379, 11.159], [7.121, 1.385, 1.417], [7.086, 4.129, 1.031], [5.705, 7.779, 0.582], [3.132, 4.945, 13.443], [7.138, 7.677, 4.278], [4.946, 13.972, 10.422], [10.686, 6.602, 4.987], [2.654, 6.613, 3.205], [12.632, 1.651, 12.899], [6.82, 11.272, 2.433], [10.409, 1.071, 8.629], [3.733, 2.875, 2.736], [9.902, 9.073, 1.569], [10.453, 5.12, 8.495], [1.889, 2.119, 10.065], [6.683, 2.624, 7.947], [6.747, 5.779, 11.262], [9.944, 10.792, 5.209], [2.497, 12.834, 7.405], [12.88, 7.595, 3.778], [10.337, 3.471, 2.944], [12.683, 11.564, 7.705], [14.059, 4.488, 1.066], [12.213, 3.007, 4.893], [11.823, 11.928, 11.682], [1.906, 2.081, 6.173], [4.197, 7.596, 7.169], [6.181, 11.27, 6.523], [3.061, 4.529, 9.339], [10.271, 5.094, 13.464], [10.779, 13.817, 1.707], [1.201, 0.156, 0.66], [8.546, 0.246, 5.118], [12.255, 8.905, 8.249], [1.647, 9.083, 9.15], [13.636, 13.476, 4.469], [1.216, 8.598, 11.83], [1.656, 7.953, 0.891], [4.375, 2.662, 12.581], [3.688, 11.439, 13.9], [12.225, 6.531, 0.663]]}}, "structure_relaxed_by_dft": {"cubic_cell_side_angstrom": 14.185, "positions_angstrom": {"Ga": [[5.33, 9.271, 5.303], [10.4, 3.315, 10.302], [10.106, 8.603, 6.765], [13.145, 4.71, 8.846]], "Ge": [[0.739, 11.556, 8.76], [7.941, 9.561, 14.012], [5.758, 11.879, 11.775], [0.032, 1.179, 2.617], [4.258, 6.699, 12.906], [9.304, 2.544, 6.838], [7.497, 1.333, 9.784], [1.386, 10.782, 12.619], [3.721, 10.203, 3.646], [14.176, 5.211, 3.645], [12.127, 1.455, 1.273], [3.779, 0.396, 1.568]], "Si": [[2.209, 4.386, 6.827], [9.3, 0.962, 3.019], [3.75, 9.536, 1.302], [8.461, 9.887, 3.431], [11.937, 3.855, 12.043], [1.223, 3.024, 3.643], [7.069, 10.093, 8.54], [1.465, 12.396, 4.987], [9.624, 10.957, 11.334], [6.535, 3.692, 12.983]], "Te": [[7.867, 7.816, 7.936], [3.736, 12.935, 3.888], [8.422, 2.249, 12.108], [0.235, 5.928, 6.82], [13.185, 10.773, 13.873], [8.103, 12.303, 12.979], [5.509, 9.638, 10.516], [8.935, 11.715, 9.019], [13.409, 2.054, 8.791], [1.426, 12.798, 10.944], [1.262, 9.909, 4.63], [4.075, 5.408, 5.339], [9.409, 8.565, 11.849], [13.844, 5.333, 11.331], [7.05, 1.213, 1.817], [7.064, 3.94, 1.278], [5.577, 7.809, 0.836], [3.19, 4.498, 14.027], [7.154, 7.838, 4.074], [5.393, 13.932, 10.126], [10.603, 6.3, 5.486], [2.555, 6.746, 3.064], [12.568, 1.575, 12.878], [6.92, 11.593, 2.502], [10.08, 0.974, 9.041], [3.585, 2.908, 2.737], [9.96, 9.088, 1.535], [10.59, 5.358, 8.652], [1.761, 1.941, 9.939], [6.793, 2.972, 7.97], [6.552, 5.869, 11.794], [10.166, 10.643, 5.139], [2.291, 12.974, 7.305], [12.097, 7.481, 3.525], [10.597, 3.264, 2.612], [12.458, 11.589, 7.928], [13.947, 4.667, 1.018], [12.317, 3.194, 4.755], [11.819, 12.184, 11.923], [1.663, 2.105, 5.95], [4.117, 7.628, 7.012], [6.112, 11.365, 6.623], [3.079, 4.261, 9.188], [10.319, 5.183, 13.517], [10.618, 13.516, 1.614], [1.326, 0.205, 0.6], [9.165, 0.215, 5.369], [11.927, 8.967, 8.628], [1.626, 9.111, 8.645], [13.511, 13.558, 4.383], [1.625, 8.489, 11.345], [1.539, 8.451, 0.753], [4.384, 2.416, 12.646], [3.793, 11.632, 13.853], [12.355, 6.788, 0.284]]}}, "run_times": ["a learned potential's quench at 0.5 K/ps in LAMMPS, 4 melts to a run, 4 runs (400 atoms): 4,419 to 5,555 s each on 4 vCPUs (AMD EPYC).", "a learned potential's quench of 6 small cells in LAMMPS (81 atoms): 201 s on 4 vCPUs (AMD EPYC).", "r²SCAN-D3 relaxation, 6 runs (79 to 81 atoms): 110 to 1,562 s each on 16 vCPUs (AMD EPYC, Intel Xeon).", "r²SCAN-D3 single point, 6 runs (79 to 81 atoms): 10 to 27 s each on 16 vCPUs (AMD EPYC, Intel Xeon).", "HSE06 single point, 6 runs (79 to 81 atoms): 26 to 65 s each on 16 vCPUs (AMD EPYC)."]}